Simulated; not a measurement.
{"material": "Fm-3m BaF₂(110) on Pm-3m Mg₃NF₃(100)", "family": "junctions of semiconductors and insulators", "design": {"substrate": "Mg3NF3", "film": "BaF2", "fit": 1}, "method": "One abrupt interface between two stoichiometric slabs in vacuum, at 0 K, with the film strained to the substrate. Indices are on the axes of each space group's standard setting. Each crystal was relaxed beforehand in r²SCAN+rVV10 in VASP. The learned potential PET-MAD ranked its faces and endings, and with D3 chose the arrangement, and but for magnetic metals and some other magnets set the film's thinning and inner displacements and each slab's far face, which DFT holds as they are. r²SCAN+rVV10 in our DFT code (PAW, 480 eV, dipole correction) relaxed up to 6 Å on each side of the interface, and the same atoms of each slab alone, for up to three pairs of endings. The values are those of the pair with the highest work of separation less the cost of its two cuts, which is the potential's less what the bare slabs gain in DFT. Band edges are those of the unstrained bulk crystals in HSE06, plus any spin–orbit shift from r²SCAN in VASP, lined up by the atoms' potentials in each slab's middle, and followed to the interface along any field there.", "check_against_measurements": {"summary": "The valence offsets were compared with published measurements on 103 pairs, whatever face was measured, and the conduction offsets on 40, many of them derived from measured gaps. They were 0.91 and 0.93 eV off (root mean square). Half of the valence offsets were within 0.38 eV, but 19 missed by over 1 eV, and the worst by 3.9 eV. Sorted afterwards, those with a face that is said to be made neutral by a partly filled plane, or with a warning of a field, did no better than predicting no change, and those with a gap of over 6 eV were about 1.2 eV off. The work and the dipole are unchecked. About a fifth of the library was added after this comparison: most of its magnets, ordered alloys and semimetals, every crystal of over 24 atoms, and those with Pr, Nd or a noble gas.", "properties": {"valence offset": {"bar": "missed, with a mean error in a change of 0.92 eV, against a bar of 0.35 and 1.76 for predicting no change", "least_change_taken_as_resolved": "0.95 eV"}, "conduction offset": {"bar": "missed, with a mean error in a change of 0.70 eV, against a bar of 0.35 and 1.42 for predicting no change", "least_change_taken_as_resolved": "0.95 eV"}}}, "known_limit": "Our DFT code often warns that a k-mesh, which is shifted off Γ, lacks the crystal's symmetry. For 107 bulk crystals with that warning, the HSE06 gaps were within 0.1 eV of VASP's. Its effect on the slabs is untested.", "warnings": ["Nothing tests how far the two crystals would react in time, or whether this interface could be grown. Other faces, endings or oxygen contents can give very different values."], "substrate": {"formula": "Mg3NF3", "space_group": "Pm-3m", "lattice_lengths_A": [4.181, 4.181, 4.181], "face": "(100)", "cells_in_the_ending": 1, "outer_planes_before_relaxing": "MgF₂, Mg₂NF at 2.1 Å", "on_the_relaxed_bare_face": "each element's outermost atom lies at a depth of 0.0 Å for F, 0.1 Å for Mg and 2.1 Å for N", "hse06_gap_eV": 5.48, "r2scan_rvv10_gap_without_spin_orbit_coupling_eV": 4.52, "spin_orbit_coupling_included": false, "bare_ionisation_energy_eV": 5.32, "bare_electron_affinity_eV": -0.16}, "film": {"formula": "BaF2", "space_group": "Fm-3m", "lattice_lengths_A": [6.155, 6.155, 6.155], "face": "(110)", "cells_in_the_ending": 1, "outer_planes_before_relaxing": "BaF₂, BaF₂ at 2.2 Å", "on_the_relaxed_bare_face": "each element's outermost atom lies at a depth of 0.0 Å for F and 0.1 Å for Ba", "note": "The lattice lengths are the unstrained crystal's, and the bare levels the strained film's.", "hse06_gap_eV": 8.84, "r2scan_rvv10_gap_without_spin_orbit_coupling_eV": 7.31, "spin_orbit_coupling_included": true, "bare_ionisation_energy_eV": 8.31, "bare_electron_affinity_eV": -0.52}, "fit": "2 cells of BaF₂(110) on 3 of Mg₃NF₃(100), with [1-10] along [010], in 52.4 Å² and 159 atoms; the film is strained by +1.9% and −3.9% in the plane and +0.8% along its normal", "values": {"valence_offset_eV": -4.0, "conduction_offset_eV": -0.65, "work_of_separation_J_per_m2": 1.16, "shortest_distance_across_A": 1.99, "interface_dipole_eV": -1.01, "alignment": "staggered (type II), with the lower conduction edge in BaF₂ and the higher valence edge in Mg₃NF₃"}, "standard_errors": {}, "definitions": {"valence_offset_eV": "The film's valence edge less the substrate's.", "conduction_offset_eV": "The film's conduction edge less the substrate's.", "work_of_separation_J_per_m2": "The energy to part the interface into two relaxed slabs, with the film still strained.", "shortest_distance_across_A": "The shortest distance between an atom of the substrate and one of the film.", "interface_dipole_eV": "How far joining raises the film's levels against the substrate's, from where a common vacuum level puts them."}, "search": ["the learned potential PET-MAD, with D3's dispersion, relaxed 32 placings of 2 pairs of endings, and has a work of separation of 1.26 J/m² for this one", "Mg₃NF₃ ends, before relaxing and in one cell of its face, in MgF₂, Mg₂NF at 2.1 Å", "BaF₂ ends, before relaxing and in one cell of its face, in BaF₂, BaF₂ at 2.2 Å"], "other_endings": ["in the same DFT with Mg₃NF₃ ending in Mg₂NF, MgF₂ at 2.1 Å, which ranks 0.62 J/m² behind: valence offset −4.38 eV, conduction offset −1.03 eV, dipole −2.10 eV and work of separation 0.54 J/m², with a bare ionisation energy of 6.04 eV for Mg₃NF₃ and F–Mg nearest across (its joined cell's furthest atom, of Mg, moved 0.91 Å)"], "bonding": "shortest distance across 1.99 Å (F–Mg, the film's atom first); contacts within 1.17 times their covalent radii and 0.7 Å of both atoms' shortest: F–Mg 7.6 per nm² at 1.99–2.23 Å, Ba–F 13.3 per nm² at 2.62–3.17 Å", "structure": {"cell_A": [[4.181, 0.0, 0.0], [0.0, 12.544, 0.0], [0.0, 0.0, 51.84]], "symbols": "Mg Mg N F Mg F F Mg Mg N F Mg F F Mg Mg N F Mg F F Mg Mg N F Mg F F Mg Mg N F Mg F F Mg Mg N F Mg F F Mg Mg N F Mg F F Mg Mg N F Mg F F Mg Mg N F Mg F F Mg Mg N F Mg F F Mg Mg N F Mg F F Mg Mg N F Mg F F Mg Mg N F Mg F F Mg Mg N F Mg F F Mg Mg N F Mg F F Ba F F Ba F F Ba F F Ba F F Ba F F Ba F F Ba F F Ba F F Ba F F Ba F F Ba F F Ba F F Ba F F Ba F F Ba F F Ba F F Ba F F Ba F F", "substrate_atoms": 105, "positions_from_the_learned_potential_A": [[4.18, 2.09, 6.76], [2.09, 12.54, 6.76], [2.08, 2.09, 6.8], [4.18, 12.54, 6.55], [2.09, 2.09, 8.89], [2.09, 12.54, 8.89], [4.18, 2.09, 8.89], [4.18, 2.09, 10.99], [2.09, 12.54, 10.99], [2.09, 2.09, 11.0], [4.18, 12.54, 11.0], [2.09, 2.09, 13.09], [2.09, 0.0, 13.09], [0.0, 2.09, 13.09], [0.0, 2.09, 15.18], [2.09, 0.0, 15.18], [2.09, 2.09, 15.18], [0.0, 0.0, 15.18], [2.09, 2.09, 17.27], [2.09, 0.0, 17.27], [0.0, 2.09, 17.27], [0.0, 2.09, 19.36], [2.09, 0.0, 19.36], [2.09, 2.09, 19.36], [0.0, 0.0, 19.36], [2.09, 2.12, 21.43], [2.09, 0.0, 21.39], [0.0, 2.13, 21.41], [0.0, 2.09, 23.5], [2.09, 0.0, 23.43], [2.09, 2.09, 23.47], [0.0, 0.01, 23.41], [2.09, 1.93, 25.55], [2.09, 0.02, 25.46], [0.0, 2.02, 25.55], [4.18, 6.27, 6.76], [2.09, 4.18, 6.76], [2.08, 6.27, 6.8], [4.18, 4.18, 6.55], [2.09, 6.27, 8.89], [2.09, 4.18, 8.89], [4.18, 6.27, 8.89], [4.18, 6.27, 10.99], [2.09, 4.18, 10.99], [2.09, 6.27, 11.0], [4.18, 4.18, 11.0], [2.09, 6.27, 13.09], [2.09, 4.18, 13.09], [0.0, 6.27, 13.09], [0.0, 6.27, 15.18], [2.09, 4.18, 15.18], [2.09, 6.27, 15.18], [0.0, 4.18, 15.18], [2.09, 6.27, 17.27], [2.09, 4.18, 17.27], [0.0, 6.27, 17.27], [0.0, 6.27, 19.36], [2.09, 4.18, 19.36], [2.09, 6.27, 19.36], [0.0, 4.18, 19.36], [2.09, 6.29, 21.54], [2.09, 4.22, 21.47], [0.0, 6.28, 21.52], [0.0, 6.27, 23.78], [2.09, 4.17, 23.61], [2.1, 6.27, 23.75], [0.0, 4.18, 23.6], [2.09, 6.06, 26.06], [2.09, 3.97, 25.63], [0.01, 6.16, 25.97], [4.18, 10.45, 6.76], [2.09, 8.36, 6.76], [2.08, 10.45, 6.8], [4.18, 8.36, 6.55], [2.09, 10.45, 8.89], [2.09, 8.36, 8.89], [4.18, 10.45, 8.89], [4.18, 10.45, 10.99], [2.09, 8.36, 10.99], [2.09, 10.45, 11.0], [4.18, 8.36, 11.0], [2.09, 10.45, 13.09], [2.09, 8.36, 13.09], [0.0, 10.45, 13.09], [0.0, 10.45, 15.18], [2.09, 8.36, 15.18], [2.09, 10.45, 15.18], [0.0, 8.36, 15.18], [2.09, 10.45, 17.27], [2.09, 8.36, 17.27], [0.0, 10.45, 17.27], [0.0, 10.45, 19.36], [2.09, 8.36, 19.36], [2.09, 10.45, 19.36], [0.0, 8.36, 19.36], [2.09, 10.41, 21.44], [2.09, 8.33, 21.48], [4.18, 10.42, 21.42], [0.0, 10.46, 23.52], [2.09, 8.37, 23.69], [2.09, 10.47, 23.48], [0.0, 8.36, 23.68], [2.1, 10.66, 25.58], [2.09, 8.66, 25.66], [0.01, 10.58, 25.57], [0.01, 3.05, 45.19], [2.1, 1.56, 45.29], [2.1, 10.81, 45.28], [2.09, 12.46, 43.19], [0.01, 10.84, 43.1], [0.0, 1.53, 43.1], [0.0, 3.05, 40.9], [2.1, 1.44, 40.93], [2.1, 10.93, 40.93], [2.1, 12.46, 38.72], [0.01, 10.86, 38.72], [0.01, 1.51, 38.72], [0.01, 3.05, 36.52], [2.1, 1.45, 36.52], [2.1, 10.92, 36.52], [2.1, 12.46, 34.33], [0.01, 10.86, 34.33], [0.01, 1.51, 34.33], [0.01, 2.97, 32.16], [2.1, 1.38, 31.99], [2.1, 11.0, 31.99], [2.09, 12.43, 29.7], [0.01, 10.79, 29.72], [0.0, 1.54, 29.75], [0.0, 3.39, 27.84], [2.09, 1.84, 27.51], [2.1, 10.62, 27.55], [0.01, 9.32, 45.19], [2.1, 7.83, 45.29], [2.1, 4.54, 45.28], [2.09, 6.19, 43.19], [0.01, 4.57, 43.1], [0.0, 7.8, 43.1], [0.0, 9.32, 40.9], [2.1, 7.71, 40.93], [2.1, 4.66, 40.93], [2.1, 6.19, 38.72], [0.01, 4.59, 38.72], [0.01, 7.78, 38.72], [0.01, 9.32, 36.52], [2.1, 7.72, 36.52], [2.1, 4.65, 36.52], [2.1, 6.19, 34.33], [0.01, 4.59, 34.33], [0.01, 7.78, 34.33], [0.01, 9.41, 32.14], [2.1, 7.82, 32.18], [2.1, 4.58, 32.18], [2.09, 6.21, 30.15], [0.0, 4.64, 30.07], [0.0, 7.78, 29.99], [0.01, 8.95, 27.68], [2.1, 7.34, 27.73], [2.09, 4.91, 27.88]], "relaxed_positions_A": [[4.18, 2.09, 6.76], [2.09, 12.54, 6.76], [2.08, 2.09, 6.8], [4.18, 12.54, 6.55], [2.09, 2.09, 8.89], [2.09, 12.54, 8.89], [4.18, 2.09, 8.89], [4.18, 2.09, 10.99], [2.09, 12.54, 10.99], [2.09, 2.09, 11.0], [4.18, 12.54, 11.0], [2.09, 2.09, 13.09], [2.09, 0.0, 13.09], [0.0, 2.09, 13.09], [0.0, 2.09, 15.18], [2.09, 0.0, 15.18], [2.09, 2.09, 15.18], [0.0, 0.0, 15.18], [2.09, 2.09, 17.27], [2.09, 0.0, 17.27], [0.0, 2.09, 17.27], [0.0, 2.09, 19.36], [2.09, 0.0, 19.36], [2.09, 2.09, 19.36], [0.0, 0.0, 19.36], [2.09, 2.12, 21.44], [2.09, 0.0, 21.41], [0.0, 2.13, 21.43], [0.0, 2.08, 23.5], [2.09, -0.0, 23.44], [2.09, 2.08, 23.49], [0.0, 0.0, 23.44], [2.09, 1.92, 25.56], [2.09, 0.01, 25.49], [0.0, 2.02, 25.58], [4.18, 6.27, 6.76], [2.09, 4.18, 6.76], [2.08, 6.27, 6.8], [4.18, 4.18, 6.55], [2.09, 6.27, 8.89], [2.09, 4.18, 8.89], [4.18, 6.27, 8.89], [4.18, 6.27, 10.99], [2.09, 4.18, 10.99], [2.09, 6.27, 11.0], [4.18, 4.18, 11.0], [2.09, 6.27, 13.09], [2.09, 4.18, 13.09], [0.0, 6.27, 13.09], [0.0, 6.27, 15.18], [2.09, 4.18, 15.18], [2.09, 6.27, 15.18], [0.0, 4.18, 15.18], [2.09, 6.27, 17.27], [2.09, 4.18, 17.27], [0.0, 6.27, 17.27], [0.0, 6.27, 19.36], [2.09, 4.18, 19.36], [2.09, 6.27, 19.36], [0.0, 4.18, 19.36], [2.09, 6.28, 21.53], [2.09, 4.22, 21.49], [0.0, 6.28, 21.56], [0.0, 6.27, 23.73], [2.09, 4.17, 23.62], [2.09, 6.26, 23.78], [0.0, 4.18, 23.64], [2.09, 6.1, 26.03], [2.09, 3.98, 25.67], [0.0, 6.17, 26.05], [4.18, 10.45, 6.76], [2.09, 8.36, 6.76], [2.08, 10.45, 6.8], [4.18, 8.36, 6.55], [2.09, 10.45, 8.89], [2.09, 8.36, 8.89], [4.18, 10.45, 8.89], [4.18, 10.45, 10.99], [2.09, 8.36, 10.99], [2.09, 10.45, 11.0], [4.18, 8.36, 11.0], [2.09, 10.45, 13.09], [2.09, 8.36, 13.09], [0.0, 10.45, 13.09], [0.0, 10.45, 15.18], [2.09, 8.36, 15.18], [2.09, 10.45, 15.18], [0.0, 8.36, 15.18], [2.09, 10.45, 17.27], [2.09, 8.36, 17.27], [0.0, 10.45, 17.27], [0.0, 10.45, 19.36], [2.09, 8.36, 19.36], [2.09, 10.45, 19.36], [0.0, 8.36, 19.36], [2.09, 10.41, 21.44], [2.09, 8.32, 21.5], [4.18, 10.41, 21.43], [0.0, 10.46, 23.51], [2.09, 8.37, 23.68], [2.09, 10.46, 23.5], [0.0, 8.35, 23.69], [2.09, 10.65, 25.57], [2.09, 8.63, 25.68], [0.0, 10.56, 25.59], [0.0, 3.06, 45.16], [2.1, 1.57, 45.27], [2.1, 10.82, 45.26], [2.09, 12.47, 43.17], [0.0, 10.86, 43.08], [0.0, 1.54, 43.08], [0.0, 3.06, 40.87], [2.09, 1.45, 40.91], [2.09, 10.95, 40.91], [2.09, 12.47, 38.69], [0.01, 10.87, 38.69], [0.0, 1.52, 38.69], [0.0, 3.06, 36.5], [2.1, 1.46, 36.5], [2.09, 10.93, 36.5], [2.09, 12.47, 34.31], [0.01, 10.87, 34.31], [0.0, 1.52, 34.31], [0.0, 2.97, 32.1], [2.09, 1.38, 32.0], [2.09, 11.02, 32.0], [2.09, 12.45, 29.61], [0.0, 10.82, 29.73], [0.0, 1.56, 29.74], [0.0, 3.44, 27.78], [2.09, 1.85, 27.54], [2.09, 10.6, 27.56], [0.0, 9.33, 45.16], [2.1, 7.85, 45.27], [2.1, 4.55, 45.26], [2.09, 6.2, 43.17], [0.0, 4.58, 43.08], [0.0, 7.81, 43.08], [0.0, 9.33, 40.87], [2.09, 7.72, 40.91], [2.09, 4.67, 40.91], [2.09, 6.2, 38.69], [0.01, 4.6, 38.69], [0.0, 7.8, 38.69], [0.0, 9.33, 36.5], [2.1, 7.74, 36.5], [2.09, 4.66, 36.5], [2.09, 6.2, 34.31], [0.01, 4.6, 34.31], [0.0, 7.8, 34.31], [0.0, 9.44, 32.08], [2.09, 7.84, 32.19], [2.09, 4.58, 32.19], [2.09, 6.22, 30.14], [0.0, 4.65, 30.08], [0.0, 7.79, 30.01], [0.0, 8.91, 27.64], [2.09, 7.34, 27.77], [2.09, 4.92, 27.92]], "largest_force_eV_per_A": 0.029}, "run_times": ["structure search with the learned potential PET-MAD and D3 (159 atoms): 212 s on 16 vCPUs (Intel Xeon).", "r²SCAN+rVV10 potentials and edges of a bulk crystal in our DFT code, 2 runs (3 to 7 atoms): 10 to 17 s each on 16 vCPUs (AMD EPYC, Intel Xeon).", "HSE06 band edges of a bulk crystal in our DFT code, 2 runs (3 to 7 atoms): 4 to 6 s each on 16 vCPUs (AMD EPYC, Intel Xeon).", "r²SCAN+rVV10 relaxation of a slab in our DFT code, 5 runs (54 to 159 atoms): 47 to 601 s each on 16 vCPUs (AMD EPYC, Intel Xeon).", "r²SCAN+rVV10 single point of a slab in our DFT code, 5 runs (54 to 159 atoms): 40 to 203 s each on 16 vCPUs (AMD EPYC, Intel Xeon)."]}